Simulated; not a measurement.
{"formula": "Mg2Hg2OF6", "space_group": "Fd-3m", "property": "band gap", "method": {"name": "HSE06, without phonons or spin–orbit coupling, but for the values that name the coupling", "program": "dft", "known_error": "In our tests on 150 semiconductors to which it gave 1 to 4 eV, HSE06 missed the measured gap by 0.3 eV on average, and was up to about 1 eV too narrow in ionic ones."}, "notes": ["HSE06's band edges were sought on its k-mesh, at points where the ground state's bands lie at or near their edges, and where its own levels pointed to a narrower gap. So a place that symmetry doesn't fix is usually taken from those bands, and is only rough.", "The change that spin–orbit coupling makes to the gap is from HSE06 made self-consistent with it.", "In our tests on 16 gaps under 4 eV, HSE06 with the coupling was 0.2 eV narrower than measured on average, and it can be 1 eV narrower in an ionic crystal.", "Coordinates of k are in the reciprocal axes of the conventional cell."], "values": {"band_gap_eV": 2.87, "gap_type": "indirect", "valence_top_at": "near k = (0.44, 0.44, 0.02)", "conduction_bottom_at": "Γ", "least_direct_gap_eV": 2.93, "least_direct_gap_at": "Γ", "band_gap_with_spin_orbit_eV": 2.67, "gap_type_with_spin_orbit": "direct, or nearly so", "least_direct_gap_with_spin_orbit_eV": 2.67}, "structure": {"origin_choice": 2, "cell": {"a": 10.309}, "sites": [["Mg", "16c", 0, 0, 0], ["Hg", "16d", 0.5, 0.5, 0.5], ["O", "8b", 0.375, 0.375, 0.375], ["F", "48f", 0.3207, 0.125, 0.125]], "relaxed_in": "r²SCAN", "starting_structure": "a guess, made by putting other elements into another crystal's structure, and relaxing or resizing it with learned potentials"}, "ground_state": {"method": "r²SCAN", "program": "dft", "energy_above_hull_meV_per_atom": 0, "band_gap_eV": 1.71, "band_gap_with_spin_orbit_eV": 1.52, "magnetic_order": "none"}, "run_times": {"this_property": ["HSE06 single point with band energies, 2 runs (22 atoms): 34 s (4×4×4 k-mesh, bands at 1 k-point) and 45 s (16 k-points, bands at 2 k-points) on 16 vCPUs (Intel Xeon).", "HSE06+SOC single point with band energies (22 atoms, 16 k-points, bands at 2 k-points): 1.8 min on 32 vCPUs (Intel Xeon).", "Together these used 79 vCPU-minutes."]}}